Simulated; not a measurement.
{"formula": "La2RhPd", "space_group": "C2/m", "property": "plasma frequency and Fermi velocity", "method": {"name": "r²SCAN", "program": "The DFT code and BoltzTraP2 26.3.1", "known_error": "In our tests on 28 metals, its plasma frequencies missed the measured ones by 13% in the median and were mostly too high, most of all in the magnets Fe and FeSn, at 1.7 and 2.6 times the measured."}, "notes": ["BoltzTraP2 interpolated the bands from 787 irreducible k-points. The sums over the Fermi surface are at 300 K, without spin–orbit coupling. The plasma frequency is Drude's, unscreened. All electrons are taken to have one mean free path λ, which isn't calculated. Correlations that make electrons heavier are left out."], "structure": {"cell": {"a": 14.326, "b": 3.984, "c": 8.695, "beta": 127.18}, "sites": [["La", "4i", 0.1361, 0, 0.2484], ["La", "4i", 0.1349, 0, 0.7727], ["Rh", "4i", 0.4063, 0, 0.0282], ["Pd", "4i", 0.4135, 0, 0.5401]], "relaxed_in": "r²SCAN", "starting_structure": "a guess, made by putting other elements into another crystal's structure, and relaxing or resizing it with learned potentials"}, "values": {"plasma_frequency_eV": 4.1, "rms_fermi_velocity_1e5_m_per_s": 5.12, "resistivity_times_mean_free_path_1e-16_ohm_m2": 15.8, "lowest_plasma_frequency_eV": 3.69, "highest_plasma_frequency_eV": 4.52, "resistivity_times_mean_free_path_along_best_axis_1e-16_ohm_m2": 13.1, "resistivity_times_mean_free_path_along_worst_axis_1e-16_ohm_m2": 18.8}, "ground_state": {"method": "r²SCAN", "program": "dft", "energy_above_hull_meV_per_atom": 0, "magnetic_order": "none"}, "notes_on_the_results": {"notes": ["The plasma frequency is 4.52 eV at 4° from c, 4.06 along b and 3.69 at 4° from the normal to the bc plane, with a root mean square of 4.10. On their own k-mesh, these sums have 0.61 states per eV and atom at the Fermi level.", "The resistivity times λ is 13.1 × 10⁻¹⁶ Ω m² at 3° from c, 16.6 along b and 18.8 at 3° from the normal to the bc plane, with a harmonic mean of 15.8."]}, "run_times": {"this_property": ["r²SCAN single point with band energies, 5 runs (8 atoms, 240 k-points): from 15 s (bands at 295 k-points) to 26 s (bands at 320 k-points) on 16 vCPUs (AMD EPYC), summing to 1.7 min.", "BoltzTraP2, band interpolation and Boltzmann transport, 3 runs (8 atoms): from 4 s (4 bands, 111 irreducible k-points) to 8 s (5 bands, 787 irreducible k-points) on 4 vCPUs (AMD EPYC), summing to 16 s.", "Together these used 29 vCPU-minutes."]}}